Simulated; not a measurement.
{"formula": "NiZr2Se4", "space_group": "Cm", "property": "orbital make-up of the electronic states", "method": {"name": "r²SCAN, with Löwdin's projections of the states", "program": "our DFT code", "known_error": "In our tests on 61 crystals, our DFT code and VASP agreed within 0.05 eV on a centre and 1 point on a share nine times in ten, but another choice of orbitals often changes a share by 10 to 60% of itself, and typically moves a centre by 0.1 eV, or by 0.3 for an early metal's d and 0.7 for a metal's p."}, "notes": ["Our DFT code projects the states on free atoms' orbitals, made orthogonal by Löwdin's method, and our own script averages over energy, so counts and shares are approximate.", "A shell's centre is the mean energy of the middle 80% of its filled states, over all its element's atoms, and its marks are the means around their 10% and 90% points. Its count includes its share of the bonds, so a formally empty shell has one too.", "Energies are from the Fermi level, and states are counted down to −12 eV, or −17 for Zr 4d and Se 4p. A shell may have gaps between its marks, so its centre is a mean and needn't be a level. Weight in a distant band can pull a mark far out, and the centre too.", "Densities of states are of both spins, and are converged to about 5%, except beside narrow peaks and in dips. Those at the Fermi level are averaged over about 0.1 eV, so beside a steep edge they take in its tail.", "The rest of the states lies in shells that aren't named, such as most elements' outer s, or in no orbital, as between the atoms. Most metals' empty p shells aren't projected on, so their neighbours' counts and shares take in part of that weight.", "These states are calculated without spin–orbit coupling, which would split Se 4p."], "caution": "The crystal's structure or ground state is in some doubt; see the notes after the results.", "values": {"filled_shells": {"Ni 3d": {"electrons_per_atom": 8.9, "centre_eV": -1.87, "lower_mark_eV": -4.2, "upper_mark_eV": -0.9}, "Zr 4d": {"electrons_per_atom": 2.8, "centre_eV": null, "lower_mark_eV": null, "upper_mark_eV": -1.2}, "Se 4p": {"electrons_per_atom": 4.5, "centre_eV": -3.92, "lower_mark_eV": -5.8, "upper_mark_eV": -1.8}}, "states_at_the_fermi_level_per_eV_per_atom": 0.036, "mean_states_per_eV_per_atom_in_ranges_from_the_fermi_level": {"−1.5 to 0 eV": 0.55, "−0.3 to 0 eV": 0.031, "0 to 0.3 eV": 0.17, "0 to 1.5 eV": 0.54}, "shares_at_the_fermi_level_percent": {"Zr 4d": 53, "Ni 3d": 23, "Se 4p": 20, "the rest": 4}, "states_at_the_fermi_level_per_eV_per_atom_of_its_element": {"Ni 3d": 0.058, "Zr 4d": 0.066, "Se 4p": 0.012}}, "structure": {"cell": {"a": 13.854, "b": 3.838, "c": 6.556, "beta": 118.19}, "sites": [["Ni", "2a", 0, 0, 0], ["Zr", "2a", 0.1734, 0, 0.4969], ["Zr", "2a", 0.6612, 0, 0.0016], ["Se", "2a", 0.039, 0, 0.6934], ["Se", "2a", 0.2972, 0, 0.2912], ["Se", "2a", 0.5348, 0, 0.2148], ["Se", "2a", 0.7986, 0, 0.7973]], "relaxed_in": "r²SCAN", "starting_structure": "a guess, made by putting other elements into another crystal's structure, and relaxing or resizing it with learned potentials"}, "ground_state": {"method": "r²SCAN", "program": "our DFT code", "energy_above_hull_meV_per_atom": 27, "magnetic_order": "none"}, "notes_on_the_results": {"notes": ["Part of Zr 4d lies far down, among the s bands, which pull its lower mark down to −9.4 eV, and can pull its centre too, which comes out at −3.66 eV, so neither is given as a value.", "Within 1.5 eV of the Fermi level the density of states, per eV and atom and averaged over about 0.1 eV, is highest (1.24) at −1.25 eV. It stays above half of that from −2.03 to −0.83 eV, which reaches beyond those 1.5 eV. Within 1.5 eV of the Fermi level it is lowest (0.024) at −0.10 eV.", "The remaining notes are on the crystal's structure and ground state.", "The ground state's bands, in r²SCAN, touch or overlap only slightly, and that functional can close a real gap."]}, "run_times": {"this_property": ["Our DFT code, r²SCAN single point with density of states (7 atoms, 600 k-points, 3,888-point k-mesh for the density of states): 83 s on 16 vCPUs (AMD EPYC)."]}}